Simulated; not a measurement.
{"formula": "Gd2NpN4", "space_group": "Pbam", "property": "effective masses", "method": {"name": "r²SCAN without spin–orbit coupling or phonons, as the bare bands' conductivity masses, averaged over each edge's carriers at 300 K", "program": "The DFT code and BoltzTraP2 26.3.1"}, "notes": ["A carrier's mass is the harmonic mean over directions.", "The distance to the next band is the least at one k-point, among the states within 0.1 eV of the edge.", "The moments are held in their order, which a real crystal may have lost at 300 K. Another order, even of nearly the same energy, can halve or double a heavy mass.", "Values are capped at 50 mₑ. A heavier mass is only rough, and the interpolation's noise can make it far too light.", "In reality an actinide's 5f bands are much changed by spin–orbit coupling and by correlation, which are left out, so the figures for any edge that is made of them are only a rough guide.", "The remaining notes are on the crystal's structure and ground state.", "A partly filled 5f shell has several states in r²SCAN, and a calculation can end in one that is up to 0.1 eV per atom above the lowest, with another gap and another ranking of the magnetic orders.", "The ground state's moments on neptunium are the spins alone, without the orbital moments that spin–orbit coupling brings. The real moments on neptunium, and their order, may be quite different, or they may vanish.", "r²SCAN puts the filled 5f levels of neptunium too high and the empty ones too low, so the real gap may be much wider than r²SCAN's.", "With spin–orbit coupling a gap in r²SCAN is usually too narrow, so it needn't be nearer the real one than the gap without.", "r²SCAN can choose the wrong magnetic order, or give one to a crystal that really has none."], "caution": "Some of these results are doubtful; see the notes after them.", "structure": {"cell": {"a": 5.86, "b": 9.719, "c": 3.54}, "sites": [["Gd", "4g", 0.0676, 0.3222, 0], ["Np", "2b", 0, 0, 0.5], ["N", "4g", 0.2285, 0.0467, 0], ["N", "4h", 0.1384, 0.809, 0.5]], "relaxed_in": "r²SCAN", "starting_structure": "a guess, made by putting other elements into another crystal's structure, and relaxing or resizing it with learned potentials"}, "values": {"electron_mass_mₑ": 1.3, "electron_masses_by_direction_mₑ": {"along c": 0.87, "along a": 0.95, "along b": 8.9}, "electron_density_of_states_mass_mₑ": 2.8, "effective_density_of_conduction_states_at_300_K_per_cm3": 1.2e+20, "distance_to_the_next_conduction_band_of_its_spin_eV": 0.0, "hole_mass_mₑ": 7.6, "hole_masses_by_direction_mₑ": {"along a": 5.0, "along b": 5.3, "along c": "over 50"}, "hole_density_of_states_mass_mₑ": 8.4, "effective_density_of_valence_states_at_300_K_per_cm3": 6.1e+20, "distance_to_the_next_valence_band_of_its_spin_eV": 0.0}, "ground_state": {"method": "r²SCAN", "program": "dft", "energy_above_hull_meV_per_atom": 0, "magnetic_order": "antiferromagnetic"}, "notes_on_the_results": {"notes": ["Two bands of one spin meet at the conduction bottom, to within 5 meV.", "Holes: 4.97 mₑ along a, 5.26 along b and 310 along c, with a harmonic mean of 7.61. Their density-of-states mass, with all bands and valleys, is 8.41 mₑ. At the edge's own wavevector, the next band of its spin lies 0.14 eV lower. Among the states within 0.1 eV of the edge, that vertical distance falls to zero.", "The gap of these bands, 1.04 eV, is well under HSE06's, 2.19, so their edges may be other states than the real ones, or have other shapes.", "The magnetic cell is twice as large as the crystal's primitive cell. That folds the bands, so the next band can be the same one, brought from another wavevector.", "The remaining notes are on the crystal's structure and ground state.", "The ground state's band edges weren't searched for again with spin–orbit coupling, so its gap with that may be too wide."], "on_the_method": {"known_error": "We have no test on magnets or on bands as narrow as its holes', whose masses depend strongly on the functional, and whose real carriers often hop as small polarons."}}, "run_times": {"this_property": ["r²SCAN single point with band energies, 10 runs (28 atoms, 90 k-points, spin-polarised): from 82 s (bands at 2 k-points) to 5.2 min (bands at 253 k-points) on 16 vCPUs, summing to 29 min.", "BoltzTraP2, band interpolation and Boltzmann transport (28 atoms, 20 bands, 624 irreducible k-points): 19 s on 4 vCPUs (Intel Xeon).", "Together these used 7.8 vCPU-hours."]}}